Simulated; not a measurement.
{"material": "Fm-3m CdO(100) on P-6m2 InSe(0001)", "family": "junctions of semiconductors and insulators", "design": {"substrate": "InSe P-6m2", "film": "CdO", "fit": 1}, "method": "One abrupt interface between two stoichiometric slabs in vacuum, at 0 K, with the film strained to the substrate. Indices are on the axes of each space group's standard setting. Each crystal was relaxed beforehand in r²SCAN+rVV10 in VASP. The learned potential PET-MAD ranked its faces and endings, and with D3 chose the arrangement, and but for magnetic metals and some other magnets set the film's thinning and inner displacements and each slab's far face, which DFT holds as they are. r²SCAN+rVV10 in our DFT code (PAW, 480 eV, dipole correction) relaxed up to 6 Å on each side of the interface, and the same atoms of each slab alone, for up to three pairs of endings. The values are those of the pair with the highest work of separation less the cost of its two cuts, which is the potential's less what the bare slabs gain in DFT. Band edges are those of the unstrained bulk crystals in HSE06, plus any spin–orbit shift from r²SCAN in VASP, lined up by the atoms' potentials in each slab's middle, and followed to the interface along any field there.", "check_against_measurements": {"summary": "The valence offsets were compared with published measurements on 103 pairs, whatever face was measured, and the conduction offsets on 40, many of them derived from measured gaps. They were 0.91 and 0.93 eV off (root mean square). Half of the valence offsets were within 0.38 eV, but 19 missed by over 1 eV, and the worst by 3.9 eV. Sorted afterwards, those with a face that is said to be made neutral by a partly filled plane, or with a warning of a field, did no better than predicting no change, and those with a gap of over 6 eV were about 1.2 eV off. The work and the dipole are unchecked. About a fifth of the library was added after this comparison: most of its magnets, ordered alloys and semimetals, every crystal of over 24 atoms, and those with Pr, Nd or a noble gas.", "properties": {"valence offset": {"bar": "missed, with a mean error in a change of 0.92 eV, against a bar of 0.35 and 1.76 for predicting no change", "least_change_taken_as_resolved": "0.95 eV"}, "conduction offset": {"bar": "missed, with a mean error in a change of 0.70 eV, against a bar of 0.35 and 1.42 for predicting no change", "least_change_taken_as_resolved": "0.95 eV"}}}, "known_limit": "Our DFT code often warns that a k-mesh, which is shifted off Γ, lacks the crystal's symmetry. For 107 bulk crystals with that warning, the HSE06 gaps were within 0.1 eV of VASP's. Its effect on the slabs is untested.", "warnings": ["Nothing tests how far the two crystals would react in time, or whether this interface could be grown. Other faces, endings or oxygen contents can give very different values."], "caution": "Some of these results are doubtful; see the notes after them.", "substrate": {"formula": "InSe", "space_group": "P-6m2", "lattice_lengths_A": [4.026, 4.026, 16.891], "face": "(0001)", "cells_in_the_ending": 1, "outer_planes_before_relaxing": "Se, In at 1.3 Å", "on_the_relaxed_bare_face": "each element's outermost atom lies at a depth of 0.0 Å for Se and 1.3 Å for In", "hse06_gap_eV": 1.1, "r2scan_rvv10_gap_without_spin_orbit_coupling_eV": 0.79, "spin_orbit_coupling_included": true, "bare_ionisation_energy_eV": 5.66, "bare_electron_affinity_eV": 4.56}, "film": {"formula": "CdO", "space_group": "Fm-3m", "lattice_lengths_A": [4.706, 4.706, 4.706], "face": "(100)", "cells_in_the_ending": 1, "outer_planes_before_relaxing": "CdO, CdO at 2.4 Å", "on_the_relaxed_bare_face": "each element's outermost atom lies at a depth of 0.0 Å for O and 0.0 Å for Cd", "note": "The lattice lengths are the unstrained crystal's, and the bare levels the strained film's.", "hse06_gap_eV": 0.88, "r2scan_rvv10_gap_without_spin_orbit_coupling_eV": 0.06, "spin_orbit_coupling_included": true, "bare_ionisation_energy_eV": 5.68, "bare_electron_affinity_eV": 4.8}, "fit": "6 cells of CdO(100) on 5 of InSe(0001), with [01-1] along [1-100], in 70.2 Å² and 200 atoms; the film is strained by +4.8% and +0.8% in the plane and −2.4% along its normal", "values": {"valence_offset_eV": 0.23, "conduction_offset_eV": 0.01, "work_of_separation_J_per_m2": 0.49, "shortest_distance_across_A": 2.93, "interface_dipole_eV": 0.25, "alignment": "between types I and II, as the two conduction edges are nearly level"}, "standard_errors": {}, "definitions": {"valence_offset_eV": "The film's valence edge less the substrate's.", "conduction_offset_eV": "The film's conduction edge less the substrate's.", "work_of_separation_J_per_m2": "The energy to part the interface into two relaxed slabs, with the film still strained.", "shortest_distance_across_A": "The shortest distance between an atom of the substrate and one of the film.", "interface_dipole_eV": "How far joining raises the film's levels against the substrate's, from where a common vacuum level puts them."}, "search": ["the learned potential PET-MAD, with D3's dispersion, relaxed 32 placings, and has a work of separation of 0.46 J/m² for this one", "InSe ends, before relaxing and in one cell of its face, in Se, In at 1.3 Å", "CdO ends, before relaxing and in one cell of its face, in CdO, CdO at 2.4 Å"], "other_endings": [], "bonding": "shortest distance across 2.93 Å (Cd–Se, the film's atom first); contacts within 1.17 times their covalent radii and 0.7 Å of both atoms' shortest: Cd–Se 4.3 per nm² at 2.93–2.98 Å", "structure": {"cell_A": [[0.0, 6.973, 0.0], [-10.065, -3.487, 0.0], [0.0, 0.0, 67.2]], "symbols": "Se In In Se Se In In Se Se In In Se Se In In Se Se In In Se Se In In Se Se In In Se Se In In Se Se In In Se Se In In Se Se In In Se Se In In Se Se In In Se Se In In Se Se In In Se Se In In Se Se In In Se Se In In Se Se In In Se Se In In Se Cd O Cd O Cd O Cd O Cd O Cd O Cd O Cd O Cd O Cd O Cd O Cd O Cd O Cd O Cd O Cd O Cd O Cd O Cd O Cd O Cd O Cd O Cd O Cd O Cd O Cd O Cd O Cd O Cd O Cd O Cd O Cd O Cd O Cd O Cd O Cd O Cd O Cd O Cd O Cd O Cd O Cd O Cd O Cd O Cd O Cd O Cd O Cd O Cd O Cd O Cd O Cd O Cd O Cd O Cd O Cd O Cd O Cd O Cd O Cd O", "substrate_atoms": 80, "positions_from_the_learned_potential_A": [[-8.05, 0.01, 6.51], [-8.05, 2.33, 7.78], [-8.05, 2.32, 10.57], [-8.05, 0.0, 11.84], [-6.04, 1.16, 14.96], [-8.05, 0.0, 16.23], [-8.05, 0.0, 19.02], [-6.04, 1.16, 20.29], [-8.05, 0.0, 23.41], [-8.05, 2.32, 24.68], [-8.05, 2.32, 27.46], [-8.05, 0.0, 28.73], [-6.04, 1.16, 31.85], [-8.05, 0.0, 33.11], [-8.06, -0.05, 35.9], [-6.04, 1.12, 37.16], [-4.02, 0.01, 6.51], [-4.02, 2.33, 7.78], [-4.03, 2.32, 10.57], [-4.03, 0.0, 11.84], [-2.01, 1.16, 14.96], [-4.03, 0.0, 16.23], [-4.03, 0.0, 19.02], [-2.01, 1.16, 20.29], [-4.03, 0.0, 23.41], [-4.03, 2.32, 24.68], [-4.03, 2.32, 27.46], [-4.03, 0.0, 28.73], [-2.01, 1.16, 31.85], [-4.03, 0.0, 33.11], [-4.02, -0.05, 35.9], [-2.02, 1.13, 37.18], [-6.03, 3.49, 6.51], [-6.03, -1.16, 7.78], [-6.04, -1.16, 10.57], [-6.04, 3.49, 11.84], [-4.03, 4.65, 14.96], [-6.04, 3.49, 16.23], [-6.04, 3.49, 19.02], [-4.03, 4.65, 20.29], [-6.04, 3.49, 23.41], [-6.04, -1.16, 24.68], [-6.04, -1.16, 27.46], [-6.04, 3.49, 28.73], [-4.03, 4.65, 31.85], [-6.04, 3.49, 33.12], [-6.04, 3.46, 35.92], [-4.01, 4.62, 37.19], [-10.06, -3.48, 6.51], [-10.06, -1.16, 7.78], [-10.06, -1.16, 10.57], [0.0, 0.0, 11.84], [-8.05, -2.32, 14.96], [0.0, 0.0, 16.23], [0.0, 0.0, 19.02], [-8.05, -2.32, 20.29], [0.0, 0.0, 23.41], [-10.06, -1.16, 24.68], [-10.06, -1.16, 27.46], [0.0, 0.0, 28.73], [-8.05, -2.32, 31.85], [-0.0, 0.0, 33.11], [-10.06, 3.45, 35.91], [-8.06, -2.35, 37.19], [-2.01, 3.49, 6.51], [-2.01, 5.82, 7.78], [-2.01, 5.81, 10.57], [-2.01, 3.49, 11.84], [0.0, 4.65, 14.96], [-2.01, 3.49, 16.23], [-2.01, 3.49, 19.02], [0.0, 4.65, 20.29], [-2.01, 3.49, 23.41], [-2.01, 5.81, 24.68], [-2.01, 5.81, 27.46], [-2.01, 3.49, 28.73], [0.0, 4.65, 31.85], [-2.01, 3.49, 33.11], [-2.02, 3.44, 35.91], [-10.05, 1.13, 37.17], [-4.36, -0.58, 60.67], [-2.68, 4.65, 60.69], [-2.68, 4.65, 58.4], [-4.36, -0.58, 58.4], [-4.36, -0.58, 56.12], [-2.68, 4.65, 56.12], [-2.68, 4.65, 53.83], [-4.36, -0.58, 53.83], [-4.36, -0.58, 51.53], [-2.68, 4.65, 51.53], [-2.68, 4.65, 49.23], [-4.36, -0.58, 49.23], [-4.36, -0.58, 46.94], [-2.68, 4.65, 46.94], [-2.68, 4.65, 44.64], [-4.36, -0.58, 44.64], [-4.36, -0.58, 42.36], [-2.68, 4.65, 42.37], [-2.68, 4.65, 40.09], [-4.36, -0.58, 40.09], [-4.36, 2.91, 60.67], [-2.68, 1.16, 60.69], [-2.68, 1.16, 58.4], [-4.36, 2.91, 58.4], [-4.36, 2.91, 56.12], [-2.68, 1.16, 56.12], [-2.68, 1.16, 53.83], [-4.36, 2.91, 53.83], [-4.36, 2.91, 51.53], [-2.68, 1.16, 51.53], [-2.68, 1.16, 49.23], [-4.36, 2.91, 49.23], [-4.36, 2.91, 46.94], [-2.68, 1.16, 46.94], [-2.68, 1.16, 44.64], [-4.36, 2.91, 44.64], [-4.36, 2.9, 42.36], [-2.68, 1.16, 42.37], [-2.68, 1.16, 40.09], [-4.36, 2.92, 40.09], [-7.71, -0.58, 60.67], [-6.04, 4.65, 60.69], [-6.04, 4.65, 58.4], [-7.71, -0.58, 58.4], [-7.71, -0.58, 56.12], [-6.03, 4.65, 56.12], [-6.03, 4.65, 53.83], [-7.71, -0.58, 53.83], [-7.71, -0.58, 51.53], [-6.03, 4.65, 51.53], [-6.03, 4.65, 49.23], [-7.71, -0.58, 49.23], [-7.71, -0.58, 46.94], [-6.03, 4.65, 46.94], [-6.03, 4.65, 44.64], [-7.71, -0.58, 44.64], [-7.71, -0.58, 42.36], [-6.04, 4.65, 42.37], [-6.03, 4.65, 40.1], [-7.72, -0.58, 40.09], [-7.71, 2.91, 60.67], [-6.04, 1.16, 60.69], [-6.04, 1.16, 58.4], [-7.71, 2.91, 58.4], [-7.71, 2.91, 56.12], [-6.03, 1.16, 56.12], [-6.03, 1.16, 53.83], [-7.71, 2.91, 53.83], [-7.71, 2.91, 51.53], [-6.03, 1.16, 51.53], [-6.03, 1.16, 49.23], [-7.71, 2.91, 49.23], [-7.71, 2.91, 46.94], [-6.03, 1.16, 46.94], [-6.03, 1.16, 44.64], [-7.71, 2.91, 44.64], [-7.71, 2.91, 42.36], [-6.04, 1.17, 42.37], [-6.04, 1.17, 40.09], [-7.71, 2.92, 40.09], [-1.0, 2.91, 60.67], [-9.39, -2.33, 60.69], [-9.39, -2.33, 58.4], [-1.0, 2.91, 58.4], [-1.0, 2.91, 56.12], [-9.39, -2.32, 56.12], [-9.39, -2.32, 53.83], [-1.0, 2.91, 53.83], [-1.0, 2.91, 51.53], [-9.39, -2.32, 51.53], [-9.39, -2.32, 49.23], [-1.0, 2.91, 49.23], [-1.0, 2.91, 46.94], [-9.39, -2.32, 46.94], [-9.39, -2.32, 44.64], [-1.0, 2.91, 44.64], [-1.0, 2.9, 42.36], [-9.4, -2.33, 42.37], [-9.39, -2.33, 40.09], [-1.01, 2.88, 40.08], [-1.0, 6.39, 60.67], [-9.39, 1.16, 60.69], [-9.39, 1.16, 58.4], [-1.0, 6.39, 58.4], [-1.0, 6.39, 56.12], [-9.39, 1.16, 56.12], [-9.39, 1.16, 53.83], [-1.0, 6.39, 53.83], [-1.0, 6.39, 51.53], [-9.39, 1.16, 51.53], [-9.39, 1.16, 49.23], [-1.0, 6.39, 49.23], [-1.0, 6.39, 46.94], [-9.39, 1.16, 46.94], [-9.39, 1.16, 44.64], [-1.0, 6.39, 44.64], [-1.0, 6.39, 42.36], [-9.39, 1.16, 42.37], [-9.39, 1.16, 40.09], [-1.0, 6.37, 40.08]], "relaxed_positions_A": [[-8.05, 0.01, 6.51], [-8.05, 2.33, 7.78], [-8.05, 2.32, 10.57], [-8.05, 0.0, 11.84], [-6.04, 1.16, 14.96], [-8.05, 0.0, 16.23], [-8.05, 0.0, 19.02], [-6.04, 1.16, 20.29], [-8.05, 0.0, 23.41], [-8.05, 2.32, 24.68], [-8.05, 2.32, 27.46], [-8.05, 0.0, 28.73], [-6.04, 1.16, 31.85], [-8.05, 0.0, 33.12], [-8.06, -0.04, 35.91], [-6.04, 1.13, 37.15], [-4.02, 0.01, 6.51], [-4.02, 2.33, 7.78], [-4.03, 2.32, 10.57], [-4.03, 0.0, 11.84], [-2.01, 1.16, 14.96], [-4.03, 0.0, 16.23], [-4.03, 0.0, 19.02], [-2.01, 1.16, 20.29], [-4.03, 0.0, 23.41], [-4.03, 2.32, 24.68], [-4.03, 2.32, 27.46], [-4.03, 0.0, 28.73], [-2.01, 1.16, 31.85], [-4.03, -0.0, 33.12], [-4.02, -0.04, 35.91], [-2.02, 1.14, 37.17], [-6.03, 3.49, 6.51], [-6.03, -1.16, 7.78], [-6.04, -1.16, 10.57], [-6.04, 3.49, 11.84], [-4.03, 4.65, 14.96], [-6.04, 3.49, 16.23], [-6.04, 3.49, 19.02], [-4.03, 4.65, 20.29], [-6.04, 3.49, 23.41], [-6.04, -1.16, 24.68], [-6.04, -1.16, 27.46], [-6.04, 3.49, 28.73], [-4.03, 4.65, 31.85], [-6.04, 3.49, 33.12], [-6.04, 3.47, 35.92], [-4.02, 4.63, 37.2], [-10.06, -3.48, 6.51], [-10.06, -1.16, 7.78], [-10.06, -1.16, 10.57], [0.0, 0.0, 11.84], [-8.05, -2.32, 14.96], [0.0, 0.0, 16.23], [0.0, 0.0, 19.02], [-8.05, -2.32, 20.29], [0.0, 0.0, 23.41], [-10.06, -1.16, 24.68], [-10.06, -1.16, 27.46], [0.0, 0.0, 28.73], [-8.05, -2.32, 31.85], [-0.0, 0.0, 33.12], [-10.05, 3.46, 35.92], [-8.06, -2.34, 37.2], [-2.01, 3.49, 6.51], [-2.01, 5.82, 7.78], [-2.01, 5.81, 10.57], [-2.01, 3.49, 11.84], [0.0, 4.65, 14.96], [-2.01, 3.49, 16.23], [-2.01, 3.49, 19.02], [0.0, 4.65, 20.29], [-2.01, 3.49, 23.41], [-2.01, 5.81, 24.68], [-2.01, 5.81, 27.46], [-2.01, 3.49, 28.73], [0.0, 4.65, 31.85], [-2.01, 3.49, 33.12], [-2.03, 3.46, 35.92], [-10.06, 1.14, 37.17], [-4.36, -0.58, 60.64], [-2.68, 4.65, 60.66], [-2.68, 4.65, 58.38], [-4.36, -0.58, 58.37], [-4.36, -0.58, 56.1], [-2.68, 4.65, 56.1], [-2.68, 4.65, 53.8], [-4.36, -0.58, 53.8], [-4.36, -0.58, 51.5], [-2.68, 4.65, 51.5], [-2.68, 4.65, 49.21], [-4.36, -0.58, 49.21], [-4.36, -0.58, 46.91], [-2.68, 4.65, 46.91], [-2.68, 4.65, 44.61], [-4.36, -0.58, 44.61], [-4.36, -0.58, 42.34], [-2.68, 4.65, 42.34], [-2.67, 4.65, 40.08], [-4.36, -0.58, 40.05], [-4.36, 2.91, 60.64], [-2.68, 1.16, 60.66], [-2.68, 1.16, 58.38], [-4.36, 2.91, 58.37], [-4.36, 2.91, 56.1], [-2.68, 1.16, 56.1], [-2.68, 1.16, 53.8], [-4.36, 2.91, 53.8], [-4.36, 2.91, 51.5], [-2.68, 1.16, 51.5], [-2.68, 1.16, 49.21], [-4.36, 2.91, 49.21], [-4.36, 2.91, 46.91], [-2.68, 1.16, 46.91], [-2.68, 1.16, 44.61], [-4.36, 2.91, 44.61], [-4.36, 2.91, 42.34], [-2.68, 1.16, 42.34], [-2.69, 1.16, 40.08], [-4.36, 2.92, 40.05], [-7.71, -0.58, 60.64], [-6.04, 4.65, 60.66], [-6.04, 4.65, 58.38], [-7.71, -0.58, 58.37], [-7.71, -0.58, 56.1], [-6.04, 4.65, 56.1], [-6.04, 4.65, 53.8], [-7.71, -0.58, 53.8], [-7.71, -0.58, 51.5], [-6.04, 4.65, 51.5], [-6.04, 4.65, 49.21], [-7.71, -0.58, 49.21], [-7.71, -0.58, 46.91], [-6.04, 4.65, 46.91], [-6.04, 4.65, 44.61], [-7.71, -0.58, 44.61], [-7.71, -0.58, 42.34], [-6.04, 4.65, 42.34], [-6.04, 4.66, 40.08], [-7.71, -0.58, 40.05], [-7.71, 2.91, 60.64], [-6.04, 1.16, 60.66], [-6.04, 1.16, 58.38], [-7.71, 2.91, 58.37], [-7.71, 2.91, 56.1], [-6.04, 1.16, 56.1], [-6.04, 1.16, 53.8], [-7.71, 2.91, 53.8], [-7.71, 2.91, 51.5], [-6.04, 1.16, 51.5], [-6.04, 1.16, 49.21], [-7.71, 2.91, 49.21], [-7.71, 2.91, 46.91], [-6.04, 1.16, 46.91], [-6.04, 1.16, 44.61], [-7.71, 2.91, 44.61], [-7.71, 2.91, 42.34], [-6.04, 1.17, 42.34], [-6.04, 1.17, 40.08], [-7.71, 2.92, 40.05], [-1.0, 2.91, 60.64], [-9.39, -2.32, 60.66], [-9.39, -2.32, 58.38], [-1.0, 2.91, 58.37], [-1.0, 2.91, 56.1], [-9.39, -2.32, 56.1], [-9.39, -2.32, 53.8], [-1.0, 2.91, 53.8], [-1.0, 2.91, 51.5], [-9.39, -2.32, 51.5], [-9.39, -2.32, 49.21], [-1.0, 2.91, 49.21], [-1.0, 2.91, 46.91], [-9.39, -2.32, 46.91], [-9.39, -2.32, 44.61], [-1.0, 2.91, 44.61], [-1.0, 2.9, 42.34], [-9.39, -2.33, 42.34], [-9.4, -2.32, 40.08], [-1.0, 2.89, 40.05], [-1.0, 6.39, 60.64], [-9.39, 1.16, 60.66], [-9.39, 1.16, 58.38], [-1.0, 6.39, 58.37], [-1.0, 6.39, 56.1], [-9.39, 1.16, 56.1], [-9.39, 1.16, 53.8], [-1.0, 6.39, 53.8], [-1.0, 6.39, 51.5], [-9.39, 1.16, 51.5], [-9.39, 1.16, 49.21], [-1.0, 6.39, 49.21], [-1.0, 6.39, 46.91], [-9.39, 1.16, 46.91], [-9.39, 1.16, 44.61], [-1.0, 6.39, 44.61], [-1.0, 6.39, 42.34], [-9.39, 1.16, 42.34], [-9.38, 1.16, 40.08], [-1.0, 6.38, 40.05]], "largest_force_eV_per_A": 0.035}, "notes_on_the_results": {"warnings": ["r²SCAN all but closes CdO's gap, so its edges are less sure."]}, "run_times": ["structure search with the learned potential PET-MAD and D3 (200 atoms): 160 s on 16 vCPUs (Intel Xeon).", "r²SCAN+rVV10 potentials and edges of a bulk crystal in our DFT code, 2 runs (2 to 8 atoms): 6 to 7 s each on 16 vCPUs (AMD EPYC).", "HSE06 band edges of a bulk crystal in our DFT code, 2 runs (2 to 8 atoms): 5 to 10 s each on 16 vCPUs (AMD EPYC).", "r²SCAN+rVV10 relaxation of a slab in our DFT code, 3 runs (80 to 200 atoms): 95 to 739 s each on 16 vCPUs (AMD EPYC).", "r²SCAN+rVV10 single point of a slab in our DFT code, 3 runs (80 to 200 atoms): 87 to 358 s each on 16 vCPUs (AMD EPYC)."]}